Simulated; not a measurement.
{"series": "The size of a vacancy of Ga in crystals with a gap, at the charge -3", "what_changes": "the host", "about": "These values are gathered from the members' own records, and the series may have further members that aren't given here. A pair of members is compared in the methods that have both. The methods disagree on it if two put it in opposite orders, each by more than any stated margin, and it's otherwise too close to tell if one is within that margin. Signs are counted likewise. A percentage is null where the mean size is within the margin. Agreement between methods doesn't show that they're right.", "quantities": [{"quantity": "the relaxation volume with the Fermi level tied to the valence band's edge, in Å³", "methods_and_checks": ["Plane-wave PAW DFT, from supercells' stresses, with each method on its own lattice. Against measurements, and as a share of their mean size, HSE06 missed the volumes of 12 dopants in Si, Ge, GaAs and diamond by 20% on average, the pressure shifts of 16 levels in Si, Ge, GaAs and InP by 19%, and the traceless dipoles of 6 defects in Si and diamond by 26%, with every clear sign right. Most of those levels' shifts are largely the band's own. No other host was checked, and so no oxide or nitride."], "members": [{"member": "In0.5Ga0.5As ordered in (001) planes", "HSE06": -13.2, "DD-r²SCAN": -12.3, "r²SCAN": -13.3}, {"member": "crystalline InGaZnO4 with Ga and Zn ordered", "note": "This volume probably depends on the supercell.", "HSE06": 5.7, "DD-r²SCAN": 4.8, "r²SCAN": 3.2}, {"member": "zinc-blende GaAs", "HSE06": -13.5, "DD-r²SCAN": -12.4, "r²SCAN": -13.2}, {"member": "zinc-blende GaP", "HSE06": -11.7, "DD-r²SCAN": -10.9, "r²SCAN": -11.6}, {"member": "zinc-blende GaSb", "HSE06": -20.6, "DD-r²SCAN": -19.6, "r²SCAN": -20.5}, {"member": "β-Ga2O3", "HSE06": 4.5, "DD-r²SCAN": 3.6, "r²SCAN": 4.1}], "agreement": {"margin": 0.7, "all methods": {"on_each_member's_sign": {"agree": 6, "disagree": 0}, "on_each_pair's_order": {"agree": 13, "disagree": 1, "too_close_to_tell": 1}}, "DD-r²SCAN against HSE06": {"on_each_member's_sign": {"agree": 6, "disagree": 0}, "on_each_pair's_order": {"agree": 14, "disagree": 0, "too_close_to_tell": 1}, "mean_difference": 0.333, "mean_absolute_difference_as_percent_of_the_mean_size": 8.1, "mean_absolute_difference_in_changes_between_members_as_percent_of_their_mean_size": 8.4}, "r²SCAN against HSE06": {"on_each_member's_sign": {"agree": 6, "disagree": 0}, "on_each_pair's_order": {"agree": 13, "disagree": 1, "too_close_to_tell": 1}, "mean_difference": -0.417, "mean_absolute_difference_as_percent_of_the_mean_size": 5.1, "mean_absolute_difference_in_changes_between_members_as_percent_of_their_mean_size": 8.4}}}]}